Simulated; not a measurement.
{"title": "Ordered monolayers of R–COOH (R = octadecyl) on bare Ag(111)", "method": "Plane-wave PAW DFT in VASP 6.6.1, at 0 K with no vibrations. rev-vdW-DF2 relaxed the structures, and r²SCAN+rVV10, optB88-vdW and BEEF-vdW are single points on those. The three vdW-DFs use VASP's recommended PAW datasets at 500 eV, and r²SCAN+rVV10 harder ones at 600 eV. The single points have real-space projectors, a dipole correction and on a metal a finer mesh of k-points than the relaxations. Smearing is Gaussian, of 0.15 eV on a metal and otherwise 0.03, and energies are extrapolated to none. At each density, rigid molecules with extended chains were packed from random starts, the learned potential PET-MAD-S with D3 relaxed and varied the best of those, and DFT relaxed the lowest few. The free molecule is the lowest of up to four conformers, with its chain extended.", "known_errors": "This kind of calculation missed our marks against measured monolayers, each of which was compared at its measured density, or else at the one with the lowest energy per molecule. For 33 layers the change of work function was off by 0.5 to 0.6 eV (69 to 87%, by the functional), mostly too negative, which is about as poor as guessing one value. Only 8 of those were measured from a clean face, and there rev-vdW-DF2 was off by 0.4 eV (56%). The tilts of 22 were off by 23° (109%), mostly too large. The thicknesses of 13 were off by 18%, and the densities of 18 by 19%, both mostly too small. The energies are unchecked. A second, harder search of 55 random layers found a packing over 0.1 eV lower for 3 of them, by up to 0.3 eV (16%). It moved their changes of work function, which depend strongly on the packing, by about 0.14 eV (12%) on average, and by up to 1.6 eV. Finer k-points moved 16 layers' energies by at most 0.02 eV (0.3% on average). The layer is a perfect crystal with at most three molecules in its cell, on a flat face. So small a cell can space the heads unevenly, which overstates a layer's crowding. A real layer has disordered chains, domains and pinholes, and may rebuild the face, as thiolates do on Cu, Ag and Au by binding adatoms. The search started from the stated form of the head, with acidic protons free to move, so another form may be lower. No barrier to forming the layer, or to its falling apart, was calculated. The energies leave out the entropy that a gas loses on binding, and any solvent, so they don't by themselves say which density forms. ", "face": {"name": "bare Ag(111)", "made": "The slab was cut from the bulk crystal, with 4 atomic layers. The lowest 2 are held at the bulk's places. It keeps the lattice constants of r²SCAN+rVV10, and was relaxed again in each layer's own cell."}, "molecule": {"formula": "C₁₉H₃₈O₂", "smiles": "OC(=O)CCCCCCCCCCCCCCCCCC", "R": "octadecyl"}, "equation": "R–COOH → RCOO* + ½ H₂", "notation": "* marks what is on the face, and a negative energy is downhill from the clean face and the gas. A tilt is from the face's normal, and the thickness runs from the clean face's highest atom to each molecule's highest, both other than H, and is averaged over the cell's molecules. The change of work function is that of the vacuum level over the face, against that under the slab.", "layers": [{"molecules_per_nm²": 5.56, "area_per_molecule_Å²": 18.0, "molecules_in_the_cell": 2, "k_points": "6×9", "energy_of_the_equation_per_molecule_eV": {"rev-vdW-DF2": -1.72, "r²SCAN+rVV10": -1.98, "optB88-vdW": -2.5, "BEEF-vdW": -0.88}, "energy_per_area_in_rev-vdW-DF2_eV_per_nm²": -9.6, "change_of_work_function_eV": {"rev-vdW-DF2": -0.33, "r²SCAN+rVV10": -0.21, "optB88-vdW": -0.24, "BEEF-vdW": -0.05}, "work_function_of_the_clean_slab_eV": {"rev-vdW-DF2": 4.77, "r²SCAN+rVV10": 4.53, "optB88-vdW": 4.77, "BEEF-vdW": 4.65}, "tilt_of_each_tail_degrees": [24, 25], "thickness_Å": 23.6, "gauche_bonds_within_the_cell's_tails": 0, "each_molecule's_bonds_to_the_face_Å": ["O–Ag 2.19, O–Ag 2.33", "O–Ag 2.22, O–Ag 2.36, O–Ag 2.49"], "packings_relaxed_with_the_potential": 80, "DFT's_other_packings_above_it_eV_per_molecule": [0.0, 0.05]}, {"molecules_per_nm²": 4.63, "area_per_molecule_Å²": 21.6, "molecules_in_the_cell": 1, "k_points": "10×10", "energy_of_the_equation_per_molecule_eV": {"rev-vdW-DF2": -1.67, "r²SCAN+rVV10": -1.91, "optB88-vdW": -2.42, "BEEF-vdW": -1.14}, "energy_per_area_in_rev-vdW-DF2_eV_per_nm²": -7.7, "change_of_work_function_eV": {"rev-vdW-DF2": -0.5, "r²SCAN+rVV10": -0.41, "optB88-vdW": -0.45, "BEEF-vdW": -0.26}, "work_function_of_the_clean_slab_eV": {"rev-vdW-DF2": 4.77, "r²SCAN+rVV10": 4.53, "optB88-vdW": 4.78, "BEEF-vdW": 4.64}, "tilt_of_each_tail_degrees": [37], "thickness_Å": 21.1, "gauche_bonds_within_the_cell's_tails": 0, "each_molecule's_bonds_to_the_face_Å": ["O–Ag 2.29, O–Ag 2.34, O–Ag 2.42"], "packings_relaxed_with_the_potential": 66, "DFT's_other_packings_above_it_eV_per_molecule": [0.01, 0.02]}, {"molecules_per_nm²": 3.97, "area_per_molecule_Å²": 25.2, "molecules_in_the_cell": 2, "k_points": "6×6", "energy_of_the_equation_per_molecule_eV": {"rev-vdW-DF2": -1.68, "r²SCAN+rVV10": -1.94, "optB88-vdW": -2.44, "BEEF-vdW": -0.93}, "energy_per_area_in_rev-vdW-DF2_eV_per_nm²": -6.7, "change_of_work_function_eV": {"rev-vdW-DF2": -0.19, "r²SCAN+rVV10": -0.11, "optB88-vdW": -0.17, "BEEF-vdW": 0.03}, "work_function_of_the_clean_slab_eV": {"rev-vdW-DF2": 4.77, "r²SCAN+rVV10": 4.53, "optB88-vdW": 4.8, "BEEF-vdW": 4.64}, "tilt_of_each_tail_degrees": [50, 49], "thickness_Å": 17.7, "gauche_bonds_within_the_cell's_tails": 0, "each_molecule's_bonds_to_the_face_Å": ["O–Ag 2.19, O–Ag 2.31", "O–Ag 2.25, O–Ag 2.41, O–Ag 2.45"], "packings_relaxed_with_the_potential": 80, "DFT's_other_packings_above_it_eV_per_molecule": [0.02, 0.07]}], "between_the_densities": {"molecules_per_nm²_with_the_lowest_energy_per_molecule": {"rev-vdW-DF2": 5.56, "r²SCAN+rVV10": 5.56, "optB88-vdW": 5.56, "BEEF-vdW": 4.63}, "one_density_is_within_0.05_eV_of_the_lowest_in_every_method": false, "energy_of_each_added_molecule_eV": {"from 3.97 to 4.63 per nm²": {"rev-vdW-DF2": -1.6, "r²SCAN+rVV10": -1.8, "optB88-vdW": -2.3, "BEEF-vdW": -2.4}, "from 4.63 to 5.56 per nm²": {"rev-vdW-DF2": -2.0, "r²SCAN+rVV10": -2.3, "optB88-vdW": -2.9, "BEEF-vdW": 0.4}}, "note": "An added molecule's energy is a small difference between two layers, which magnifies their errors several times."}, "structure_of_one_layer": {"molecules_per_nm²": 4.63, "cell_Å": [[-4.324, 2.496, 0.0], [0.0, -4.993, 0.0], [0.0, 0.0, 54.0]], "atoms_Å": ["Ag -1.44 -0.83 1.00 held", "Ag 0.00 -1.66 3.35 held", "Ag -2.87 -0.00 5.75", "Ag -1.45 -0.86 8.11", "Ag -2.88 1.66 1.00 held", "Ag -1.44 0.83 3.35 held", "Ag -0.01 -0.01 5.71", "Ag -2.89 1.62 8.07", "Ag 0.00 -3.33 1.00 held", "Ag -2.88 -1.66 3.35 held", "Ag -1.44 -2.49 5.75", "Ag -0.02 -3.33 8.05", "O -3.58 -2.15 9.93", "C -4.54 -2.48 10.73", "O -5.60 -3.06 10.37", "C -4.37 -2.08 12.18", "C -3.02 -2.50 12.78", "C -2.83 -1.93 14.18", "C -1.51 -2.32 14.84", "C -1.32 -1.69 16.22", "C 0.00 -2.06 16.89", "C 0.20 -1.40 18.26", "C 1.52 -1.77 18.93", "C 1.72 -1.09 20.29", "C 3.05 -1.46 20.96", "C 3.24 -0.78 22.32", "C 4.56 -1.15 23.00", "C 4.76 -0.47 24.35", "C 6.07 -0.83 25.04", "C 6.26 -0.14 26.39", "C 7.56 -0.51 27.10", "C 7.73 0.16 28.46", "C 9.02 -0.23 29.17", "H -5.21 -2.48 12.76", "H -4.45 -0.97 12.20", "H -2.22 -2.14 12.11", "H -2.95 -3.60 12.80", "H -3.67 -2.25 14.83", "H -2.90 -0.82 14.14", "H -1.45 -3.42 14.93", "H -0.67 -2.02 14.19", "H -2.16 -1.98 16.88", "H -1.38 -0.58 16.13", "H 0.84 -1.78 16.23", "H 0.06 -3.16 17.00", "H 0.14 -0.30 18.15", "H -0.64 -1.68 18.93", "H 1.58 -2.87 19.06", "H 2.36 -1.50 18.26", "H 1.67 0.01 20.16", "H 0.88 -1.36 20.96", "H 3.89 -1.19 20.29", "H 3.10 -2.56 21.09", "H 3.19 0.32 22.19", "H 2.40 -1.05 22.99", "H 5.41 -0.89 22.33", "H 4.61 -2.25 23.13", "H 4.71 0.63 24.21", "H 3.91 -0.73 25.02", "H 6.92 -0.56 24.37", "H 6.13 -1.93 25.17", "H 6.21 0.96 26.26", "H 5.40 -0.40 27.04", "H 7.60 -1.61 27.23", "H 8.42 -0.26 26.45", "H 7.70 1.26 28.32", "H 6.86 -0.09 29.10", "H 9.13 0.27 30.14", "H 9.90 0.02 28.55", "H 9.06 -1.32 29.35"]}, "run_times": ["rev-vdW-DF2 relaxation of a molecule in VASP, with the learned potential PET-MAD-S choosing the steps, 2 runs (59 atoms): 527 to 528 s each on 32 vCPUs (AMD EPYC).", "single points of a molecule in VASP, in rev-vdW-DF2, optB88-vdW, BEEF-vdW (59 atoms): 360 s on 32 vCPUs (Intel Xeon).", "single points of a molecule in VASP, in r²SCAN+rVV10 (59 atoms): 431 s on 32 vCPUs (AMD EPYC).", "rev-vdW-DF2 relaxation of a molecule in VASP, with the learned potential PET-MAD-S choosing the steps (2 atoms): 160 s on 8 vCPUs (AMD EPYC).", "single points of a molecule in VASP, in rev-vdW-DF2, optB88-vdW, BEEF-vdW (2 atoms): 206 s on 8 vCPUs (AMD EPYC).", "single points of a molecule in VASP, in r²SCAN+rVV10 (2 atoms): 183 s on 8 vCPUs (AMD EPYC).", "search over packings with the learned potential PET-MAD-S and D3, 2 runs (136 to 144 atoms): 812 to 832 s each on 32 vCPUs (AMD EPYC, Intel Xeon).", "rev-vdW-DF2 relaxation in VASP, with the learned potential PET-MAD-S choosing the steps, 11 runs (70 to 144 atoms): 3,141 to 29,241 s each on 32 vCPUs (AMD EPYC).", "rev-vdW-DF2 relaxation in VASP, with the learned potential PET-MAD-S choosing the steps, 7 runs (12 to 28 atoms): 305 to 1,997 s each on 16 vCPUs (AMD EPYC, Intel Xeon).", "single points in VASP, in rev-vdW-DF2, optB88-vdW, BEEF-vdW, 4 runs (70 to 144 atoms): 1,878 to 4,683 s each on 32 vCPUs (AMD EPYC, Intel Xeon).", "single points in VASP, in r²SCAN+rVV10, 6 runs (12 to 144 atoms): 1,249 to 9,211 s each on 32 vCPUs (AMD EPYC).", "single points in VASP, in rev-vdW-DF2, with spin, 3 runs (70 to 144 atoms): 755 to 1,580 s each on 32 vCPUs (AMD EPYC).", "single points in VASP, in rev-vdW-DF2, optB88-vdW, BEEF-vdW, 4 runs (12 to 28 atoms): 1,048 to 2,653 s each on 16 vCPUs (AMD EPYC).", "search over packings with the learned potential PET-MAD-S and D3 (70 atoms): 197 s on 16 vCPUs (Intel Xeon)."]}